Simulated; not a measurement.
{"material": "R3m GeTe(11-20) on C2/c LiTa₃O₈(110)", "family": "junctions of semiconductors and insulators", "design": {"substrate": "LiTa3O8", "film": "GeTe", "fit": 1}, "method": "One abrupt interface between two stoichiometric slabs in vacuum, at 0 K, with the film strained to the substrate. Indices are on the axes of each space group's standard setting. Each crystal was relaxed beforehand in r²SCAN+rVV10 in VASP. The learned potential PET-MAD ranked its faces and endings, and with D3 chose the arrangement, and but for magnetic metals and some other magnets set the film's thinning and inner displacements and each slab's far face, which DFT holds as they are. r²SCAN+rVV10 in our DFT code (PAW, 480 eV, dipole correction) relaxed up to 6 Å on each side of the interface, and the same atoms of each slab alone, for up to three pairs of endings. The values are those of the pair with the highest work of separation less the cost of its two cuts, which is the potential's less what the bare slabs gain in DFT. Band edges are those of the unstrained bulk crystals in HSE06, plus any spin–orbit shift, lined up by the atoms' potentials in each slab's middle, and followed to the interface along any field there. The spin–orbit shifts of GeTe are HSE06's own, on that build. They're how far the whole zone's edges move, against the mean potential, when the coupling is turned on. The spin–orbit shifts of LiTa₃O₈ are from r²SCAN in VASP.", "check_against_measurements": {"summary": "The valence offsets were compared with published measurements on 103 pairs, whatever face was measured, and the conduction offsets on 40, many of them derived from measured gaps. They were 0.91 and 0.93 eV off (root mean square). Half of the valence offsets were within 0.38 eV, but 19 missed by over 1 eV, and the worst by 3.9 eV. Sorted afterwards, those with a face that is said to be made neutral by a partly filled plane, or with a warning of a field, did no better than predicting no change, and those with a gap of over 6 eV were about 1.2 eV off. The work and the dipole are unchecked. About a fifth of the library was added after this comparison: most of its magnets, ordered alloys and semimetals, every crystal of over 24 atoms, and those with Pr, Nd or a noble gas.", "properties": {"valence offset": {"bar": "missed, with a mean error in a change of 0.92 eV, against a bar of 0.35 and 1.76 for predicting no change", "least_change_taken_as_resolved": "0.95 eV"}, "conduction offset": {"bar": "missed, with a mean error in a change of 0.70 eV, against a bar of 0.35 and 1.42 for predicting no change", "least_change_taken_as_resolved": "0.95 eV"}}}, "known_limit": "Our DFT code often warns that a k-mesh, which is shifted off Γ, lacks the crystal's symmetry. For 107 bulk crystals with that warning, the HSE06 gaps were within 0.1 eV of VASP's. Its effect on the slabs is untested.", "warnings": ["Nothing tests how far the two crystals would react in time, or whether this interface could be grown. Other faces, endings or oxygen contents can give very different values."], "caution": "Some of these results are doubtful; see the notes after them.", "substrate": {"formula": "LiTa3O8", "space_group": "C2/c", "lattice_lengths_A": [9.385, 11.5, 5.027], "face": "(110)", "cells_in_the_ending": 1, "outer_planes_before_relaxing": "O, O at 1.3 Å, LiTaO at 1.8 Å, O at 2.1 Å (the cut goes through a plane of O₂, and leaves it partly filled, with O)", "on_the_relaxed_bare_face": "each element's outermost atom lies at a depth of 0.0 Å for O, 1.6 Å for Ta and 2.2 Å for Li", "hse06_gap_eV": 4.9, "r2scan_rvv10_gap_without_spin_orbit_coupling_eV": 3.9, "spin_orbit_coupling_included": true, "bare_ionisation_energy_eV": 9.98, "bare_electron_affinity_eV": 5.08}, "film": {"formula": "GeTe", "space_group": "R3m", "lattice_lengths_A": [4.177, 4.177, 10.751], "face": "(11-20)", "cells_in_the_ending": 1, "outer_planes_before_relaxing": "GeTe, GeTe at 2.1 Å", "on_the_relaxed_bare_face": "each element's outermost atom lies at a depth of 0.0 Å for Te and 0.3 Å for Ge", "note": "The lattice lengths are the unstrained crystal's, and the bare levels the strained film's.", "hse06_gap_eV": 0.6, "r2scan_rvv10_gap_without_spin_orbit_coupling_eV": 0.55, "spin_orbit_coupling_included": true, "bare_ionisation_energy_eV": 4.62, "bare_electron_affinity_eV": 4.02}, "fit": "3 cells of GeTe(11-20) on 2 of LiTa₃O₈(110), with [1-102] along [1-10], in 74.6 Å² and 210 atoms; the film is strained by −0.9% and −3.2% in the plane and +1.5% along its normal", "values": {"valence_offset_eV": 4.8, "conduction_offset_eV": 0.51, "work_of_separation_J_per_m2": 0.29, "shortest_distance_across_A": 2.02, "interface_dipole_eV": -0.56, "alignment": "staggered (type II), with the lower conduction edge in LiTa₃O₈ and the higher valence edge in GeTe"}, "standard_errors": {"work_of_separation_J_per_m2": 0.01, "valence_offset_eV": 0.33, "conduction_offset_eV": 0.33, "interface_dipole_eV": 0.94}, "definitions": {"valence_offset_eV": "The film's valence edge less the substrate's.", "conduction_offset_eV": "The film's conduction edge less the substrate's.", "work_of_separation_J_per_m2": "The energy to part the interface into two relaxed slabs, with the film still strained.", "shortest_distance_across_A": "The shortest distance between an atom of the substrate and one of the film.", "interface_dipole_eV": "How far joining raises the film's levels against the substrate's, from where a common vacuum level puts them.", "standard_errors": "Rough allowances for tied endings, a field in a slab, charge in r²SCAN's bands or a semimetal's gap on the k-mesh. They aren't statistical, and leave out the method's own error."}, "search": ["the learned potential PET-MAD, with D3's dispersion, relaxed 32 placings of 2 pairs of endings, and has a work of separation of 0.55 J/m² for this one", "LiTa₃O₈ ends, before relaxing and in one cell of its face, in O, O at 1.3 Å, LiTaO at 1.8 Å, O at 2.1 Å (the cut goes through a plane of O₂, and leaves it partly filled, with O)", "GeTe ends, before relaxing and in one cell of its face, in GeTe, GeTe at 2.1 Å"], "other_endings": ["in the same DFT with LiTa₃O₈ ending in Li, O at 0.6 Å, O at 1.8 Å, TaO at 2.4 Å (the cut goes through a plane of O₂, and leaves it partly filled, with O), which ranks 0.01 J/m² behind: valence offset +4.29 eV, conduction offset −0.01 eV, dipole +1.28 eV and work of separation 0.28 J/m², with a bare ionisation energy of 7.63 eV for LiTa₃O₈ and Ge–O nearest across (its joined cell's furthest atom, of Li, moved 0.86 Å)", "another pair of endings ties with the first, in this ranking or in the potential's alone, so its values could have come first"], "bonding": "shortest distance across 2.02 Å (Ge–O, the film's atom first); contacts within 1.17 times their covalent radii and 0.7 Å of both atoms' shortest: Ge–O 1.3 per nm² at 2.02 Å", "structure": {"cell_A": [[-0.063, 7.421, 0.0], [-10.054, 0.0, 0.0], [0.0, 0.0, 60.48]], "symbols": "O O Ta Li O O O O Ta Ta O O O O Ta Ta O O O O Li Ta O O O O Ta Li O O O O Ta Ta O O O O Ta Ta O O O O Li Ta O O O O Ta Li O O O O Ta Ta O O O O Ta Ta O O O O Li Ta O O O O Ta Li O O O O Ta Ta O O O O Ta Ta O O O O Li Ta O O O O Ta Li O O O O Ta Ta O O O O Ta Ta O O O O Li Ta O O O O Ta Li O O O O Ta Ta O O O O Ta Ta O O O O Li Ta O O Ge Te Ge Te Ge Te Ge Te Ge Te Ge Te Ge Te Ge Te Ge Te Ge Te Ge Te Ge Te Ge Te Ge Te Ge Te Ge Te Ge Te Ge Te Ge Te Ge Te Ge Te Ge Te Ge Te Ge Te Ge Te Ge Te Ge Te Ge Te Ge Te Ge Te Ge Te Ge Te Ge Te", "substrate_atoms": 144, "positions_from_the_learned_potential_A": [[-3.47, 0.21, 7.29], [-0.64, 1.63, 8.64], [-4.04, 0.64, 8.86], [-4.16, 4.19, 9.54], [-3.21, 2.46, 9.28], [-5.08, 6.38, 9.38], [-2.41, 0.1, 10.07], [-1.02, 4.07, 10.08], [-1.56, 2.24, 10.18], [-1.48, 5.95, 10.53], [-4.97, 1.33, 11.15], [-3.21, 5.09, 11.1], [-2.41, 2.25, 11.98], [-0.64, 6.09, 12.18], [-3.98, 1.49, 12.77], [-3.97, 5.08, 12.9], [-4.74, 3.4, 12.96], [-3.15, 7.15, 13.0], [-0.56, 0.89, 13.78], [-2.39, 4.85, 13.85], [-1.45, 3.03, 14.1], [-1.49, 6.64, 14.14], [-4.9, 5.74, 14.57], [-3.2, 1.99, 14.67], [-2.21, 6.89, 15.85], [-0.51, 3.14, 15.94], [-3.91, 2.25, 16.38], [-3.96, 5.86, 16.41], [-3.02, 4.03, 16.67], [-4.79, 0.57, 16.74], [-2.25, 1.71, 17.48], [-0.68, 5.51, 17.54], [-1.4, 3.79, 17.63], [-1.45, 7.39, 17.66], [-4.76, 2.82, 18.38], [-3.07, 6.61, 18.44], [-2.27, 3.77, 19.35], [-0.52, 0.14, 19.41], [-3.9, 2.99, 20.13], [-3.94, 6.59, 20.15], [-4.66, 4.86, 20.25], [-3.03, 1.24, 20.31], [-0.49, 2.38, 21.05], [-2.32, 6.34, 21.12], [-1.38, 4.52, 21.38], [-1.37, 0.71, 21.41], [-4.84, 7.23, 21.84], [-3.13, 3.48, 21.94], [-2.08, 0.96, 23.12], [-0.44, 4.63, 23.21], [-3.85, 3.74, 23.65], [-3.9, 7.35, 23.68], [-2.96, 5.52, 23.94], [-4.72, 2.06, 24.01], [-2.2, 3.23, 24.8], [-0.6, 6.98, 24.84], [-1.36, 5.29, 24.85], [-1.3, 1.46, 24.94], [-4.71, 4.26, 25.6], [-2.9, 0.67, 25.74], [-2.12, 5.27, 26.7], [-0.33, 1.61, 26.64], [-3.81, 4.4, 27.2], [-3.72, 0.66, 27.47], [-4.37, 6.29, 27.64], [-2.87, 2.79, 27.64], [-0.26, 3.94, 28.45], [-2.09, 0.41, 28.39], [-1.18, 6.12, 28.28], [-1.24, 2.21, 28.83], [-4.61, 1.31, 29.11], [-1.92, 2.41, 30.42], [-8.5, 0.21, 7.29], [-5.67, 1.63, 8.64], [-9.07, 0.64, 8.86], [-9.19, 4.19, 9.54], [-8.23, 2.46, 9.28], [-10.1, 6.38, 9.38], [-7.43, 0.1, 10.07], [-6.04, 4.07, 10.08], [-6.59, 2.24, 10.18], [-6.51, 5.95, 10.53], [-10.0, 1.33, 11.15], [-8.24, 5.09, 11.1], [-7.43, 2.25, 11.98], [-5.67, 6.09, 12.18], [-9.01, 1.49, 12.77], [-9.0, 5.08, 12.9], [-9.76, 3.4, 12.96], [-8.18, 7.15, 13.0], [-5.58, 0.89, 13.78], [-7.41, 4.85, 13.85], [-6.47, 3.03, 14.1], [-6.52, 6.64, 14.14], [-9.93, 5.74, 14.57], [-8.22, 1.99, 14.67], [-7.24, 6.89, 15.85], [-5.53, 3.14, 15.94], [-8.94, 2.25, 16.38], [-8.99, 5.86, 16.41], [-8.05, 4.03, 16.67], [-9.81, 0.57, 16.74], [-7.27, 1.71, 17.48], [-5.71, 5.51, 17.54], [-6.43, 3.79, 17.63], [-6.47, 7.39, 17.66], [-9.79, 2.82, 18.38], [-8.1, 6.61, 18.44], [-7.3, 3.77, 19.35], [-5.55, 0.14, 19.41], [-8.92, 2.99, 20.13], [-8.97, 6.59, 20.15], [-9.69, 4.86, 20.25], [-8.06, 1.24, 20.31], [-5.52, 2.38, 21.05], [-7.35, 6.34, 21.12], [-6.41, 4.52, 21.38], [-6.39, 0.71, 21.41], [-9.86, 7.23, 21.84], [-8.16, 3.48, 21.94], [-7.11, 0.96, 23.12], [-5.47, 4.63, 23.21], [-8.88, 3.74, 23.65], [-8.92, 7.35, 23.68], [-7.98, 5.52, 23.94], [-9.75, 2.06, 24.01], [-7.23, 3.22, 24.8], [-5.63, 6.98, 24.86], [-6.4, 5.29, 24.87], [-6.34, 1.46, 24.94], [-9.75, 4.26, 25.62], [-7.9, 0.68, 25.78], [-7.18, 5.25, 26.7], [-5.39, 1.65, 26.68], [-8.89, 4.39, 27.25], [-8.76, 0.68, 27.52], [-9.38, 6.28, 27.69], [-7.9, 2.81, 27.69], [-5.26, 3.97, 28.37], [-7.1, 0.48, 28.47], [-6.22, 6.16, 28.22], [-6.18, 2.26, 28.76], [-9.67, 1.25, 29.12], [-6.71, 2.85, 30.41], [-7.65, 4.8, 52.92], [-5.82, 0.1, 53.19], [-7.54, 1.17, 51.28], [-9.23, 6.27, 51.07], [-7.57, 4.71, 48.79], [-5.81, 0.06, 48.88], [-7.46, 1.02, 46.81], [-9.2, 6.24, 46.82], [-7.49, 4.73, 44.69], [-5.8, 0.06, 44.7], [-7.46, 1.02, 42.57], [-9.2, 6.24, 42.58], [-7.49, 4.73, 40.45], [-5.8, 0.06, 40.46], [-7.46, 1.02, 38.33], [-9.2, 6.24, 38.34], [-7.55, 4.64, 36.23], [-5.79, 0.01, 36.34], [-7.55, 1.03, 33.97], [-9.28, 6.19, 34.09], [-7.41, 4.21, 31.63], [-5.92, 7.36, 32.06], [-4.28, 2.33, 52.92], [-2.51, 5.05, 53.19], [-4.23, 6.11, 51.28], [-5.86, 3.79, 51.07], [-4.2, 2.24, 48.79], [-2.5, 5.01, 48.88], [-4.15, 5.96, 46.81], [-5.83, 3.77, 46.82], [-4.12, 2.25, 44.69], [-2.49, 5.01, 44.7], [-4.15, 5.96, 42.57], [-5.83, 3.77, 42.58], [-4.12, 2.25, 40.45], [-2.49, 5.01, 40.46], [-4.15, 5.96, 38.33], [-5.83, 3.77, 38.34], [-4.18, 2.21, 36.31], [-2.5, 4.97, 36.33], [-4.26, 6.01, 33.9], [-5.87, 3.67, 33.97], [-4.24, 2.16, 32.15], [-2.56, 4.98, 32.0], [-0.97, 7.27, 52.92], [-9.19, 2.57, 53.19], [-0.86, 3.64, 51.28], [-2.48, 1.32, 51.07], [-0.89, 7.18, 48.79], [-9.18, 2.54, 48.88], [-0.78, 3.49, 46.81], [-2.46, 1.3, 46.82], [-0.81, 7.2, 44.69], [-9.17, 2.53, 44.7], [-0.78, 3.49, 42.57], [-2.46, 1.3, 42.58], [-0.81, 7.2, 40.45], [-9.17, 2.53, 40.46], [-0.78, 3.49, 38.33], [-2.46, 1.3, 38.34], [-0.82, 7.13, 36.24], [-9.2, 2.49, 36.29], [-0.87, 3.62, 33.94], [-2.49, 1.27, 34.09], [-1.01, 7.19, 32.22], [-9.26, 2.39, 32.18]], "relaxed_positions_A": [[-3.47, 0.21, 7.29], [-0.64, 1.63, 8.64], [-4.04, 0.64, 8.86], [-4.16, 4.19, 9.54], [-3.21, 2.46, 9.28], [-5.08, 6.38, 9.38], [-2.41, 0.1, 10.07], [-1.02, 4.07, 10.08], [-1.56, 2.24, 10.18], [-1.48, 5.95, 10.53], [-4.97, 1.33, 11.15], [-3.21, 5.09, 11.1], [-2.41, 2.25, 11.98], [-0.64, 6.09, 12.18], [-3.98, 1.49, 12.77], [-3.97, 5.08, 12.9], [-4.74, 3.4, 12.96], [-3.15, 7.15, 13.0], [-0.56, 0.89, 13.78], [-2.39, 4.85, 13.85], [-1.45, 3.03, 14.1], [-1.49, 6.64, 14.14], [-4.9, 5.74, 14.57], [-3.2, 1.99, 14.67], [-2.21, 6.89, 15.85], [-0.51, 3.14, 15.94], [-3.91, 2.25, 16.38], [-3.96, 5.86, 16.41], [-3.02, 4.03, 16.67], [-4.79, 0.57, 16.74], [-2.25, 1.71, 17.48], [-0.68, 5.51, 17.54], [-1.4, 3.79, 17.63], [-1.45, 7.39, 17.66], [-4.76, 2.82, 18.38], [-3.07, 6.61, 18.44], [-2.27, 3.77, 19.35], [-0.52, 0.14, 19.41], [-3.9, 2.99, 20.13], [-3.94, 6.59, 20.15], [-4.66, 4.86, 20.25], [-3.03, 1.24, 20.31], [-0.49, 2.38, 21.05], [-2.32, 6.34, 21.12], [-1.38, 4.52, 21.38], [-1.37, 0.71, 21.41], [-4.84, 7.23, 21.84], [-3.13, 3.48, 21.94], [-2.08, 0.96, 23.12], [-0.44, 4.63, 23.21], [-3.85, 3.74, 23.65], [-3.9, 7.35, 23.68], [-2.96, 5.52, 23.94], [-4.72, 2.06, 24.01], [-2.18, 3.22, 24.78], [-0.61, 6.98, 24.83], [-1.37, 5.28, 24.89], [-1.29, 1.45, 24.98], [-4.69, 4.28, 25.62], [-2.91, 0.7, 25.75], [-2.13, 5.28, 26.69], [-0.33, 1.61, 26.63], [-3.84, 4.42, 27.26], [-3.73, 0.67, 27.51], [-4.4, 6.3, 27.66], [-2.88, 2.81, 27.67], [-0.3, 3.94, 28.45], [-2.1, 0.41, 28.39], [-1.19, 6.08, 28.43], [-1.26, 2.22, 28.86], [-4.61, 1.34, 29.11], [-1.96, 2.39, 30.43], [-8.5, 0.21, 7.29], [-5.67, 1.63, 8.64], [-9.07, 0.64, 8.86], [-9.19, 4.19, 9.54], [-8.23, 2.46, 9.28], [-10.1, 6.38, 9.38], [-7.43, 0.1, 10.07], [-6.04, 4.07, 10.08], [-6.59, 2.24, 10.18], [-6.51, 5.95, 10.53], [-10.0, 1.33, 11.15], [-8.24, 5.09, 11.1], [-7.43, 2.25, 11.98], [-5.67, 6.09, 12.18], [-9.01, 1.49, 12.77], [-9.0, 5.08, 12.9], [-9.76, 3.4, 12.96], [-8.18, 7.15, 13.0], [-5.58, 0.89, 13.78], [-7.41, 4.85, 13.85], [-6.47, 3.03, 14.1], [-6.52, 6.64, 14.14], [-9.93, 5.74, 14.57], [-8.22, 1.99, 14.67], [-7.24, 6.89, 15.85], [-5.53, 3.14, 15.94], [-8.94, 2.25, 16.38], [-8.99, 5.86, 16.41], [-8.05, 4.03, 16.67], [-9.81, 0.57, 16.74], [-7.27, 1.71, 17.48], [-5.71, 5.51, 17.54], [-6.43, 3.79, 17.63], [-6.47, 7.39, 17.66], [-9.79, 2.82, 18.38], [-8.1, 6.61, 18.44], [-7.3, 3.77, 19.35], [-5.55, 0.14, 19.41], [-8.92, 2.99, 20.13], [-8.97, 6.59, 20.15], [-9.69, 4.86, 20.25], [-8.06, 1.24, 20.31], [-5.52, 2.38, 21.05], [-7.35, 6.34, 21.12], [-6.41, 4.52, 21.38], [-6.39, 0.71, 21.41], [-9.86, 7.23, 21.84], [-8.16, 3.48, 21.94], [-7.11, 0.96, 23.12], [-5.47, 4.63, 23.21], [-8.88, 3.74, 23.65], [-8.92, 7.35, 23.68], [-7.98, 5.52, 23.94], [-9.75, 2.06, 24.01], [-7.22, 3.22, 24.78], [-5.64, 6.97, 24.85], [-6.4, 5.28, 24.9], [-6.33, 1.44, 24.98], [-9.73, 4.27, 25.63], [-7.92, 0.7, 25.79], [-7.19, 5.25, 26.69], [-5.39, 1.65, 26.66], [-8.92, 4.4, 27.3], [-8.75, 0.67, 27.56], [-9.39, 6.28, 27.72], [-7.91, 2.81, 27.72], [-5.32, 3.97, 28.36], [-7.11, 0.47, 28.48], [-6.21, 6.11, 28.38], [-6.22, 2.28, 28.83], [-9.69, 1.25, 29.12], [-6.72, 2.88, 30.44], [-7.69, 4.77, 52.88], [-5.85, 0.07, 53.15], [-7.57, 1.14, 51.25], [-9.26, 6.24, 51.03], [-7.6, 4.68, 48.75], [-5.84, 0.03, 48.84], [-7.49, 0.99, 46.77], [-9.24, 6.21, 46.78], [-7.53, 4.7, 44.65], [-5.83, 0.03, 44.66], [-7.49, 0.99, 42.53], [-9.24, 6.21, 42.54], [-7.53, 4.7, 40.41], [-5.83, 0.03, 40.42], [-7.49, 0.99, 38.29], [-9.24, 6.21, 38.3], [-7.6, 4.67, 36.27], [-5.83, 0.01, 36.25], [-7.59, 1.06, 33.95], [-9.3, 6.21, 34.06], [-7.46, 4.28, 31.69], [-5.95, 7.44, 32.03], [-4.32, 2.3, 52.88], [-2.54, 5.02, 53.15], [-4.27, 6.09, 51.25], [-5.89, 3.76, 51.03], [-4.23, 2.21, 48.75], [-2.54, 4.98, 48.84], [-4.19, 5.93, 46.77], [-5.87, 3.74, 46.78], [-4.15, 2.22, 44.65], [-2.52, 4.98, 44.66], [-4.19, 5.93, 42.53], [-5.87, 3.74, 42.54], [-4.15, 2.22, 40.41], [-2.52, 4.98, 40.42], [-4.19, 5.93, 38.29], [-5.87, 3.74, 38.3], [-4.22, 2.18, 36.32], [-2.55, 4.96, 36.26], [-4.3, 6.06, 33.79], [-5.88, 3.72, 33.93], [-4.24, 2.23, 32.17], [-2.6, 5.08, 31.83], [-1.01, 7.24, 52.88], [-9.22, 2.54, 53.15], [-0.89, 3.61, 51.25], [-2.52, 1.29, 51.03], [-0.92, 7.15, 48.75], [-9.22, 2.51, 48.84], [-0.81, 3.46, 46.77], [-2.49, 1.27, 46.78], [-0.84, 7.17, 44.65], [-9.21, 2.5, 44.66], [-0.81, 3.46, 42.53], [-2.49, 1.27, 42.54], [-0.84, 7.17, 40.41], [-9.21, 2.5, 40.42], [-0.81, 3.46, 38.29], [-2.49, 1.27, 38.3], [-0.87, 7.1, 36.23], [-9.25, 2.52, 36.2], [-0.89, 3.62, 33.93], [-2.51, 1.27, 34.07], [-1.02, 7.22, 32.22], [-9.29, 2.44, 32.13]], "largest_force_eV_per_A": 0.033}, "notes_on_the_results": {"warnings": ["LiTa₃O₈'s bare levels, and so the dipole, are those of its partly filled plane, and may be far from a real surface's. So may the line-up, where the crystals hardly bond.", "In r²SCAN's narrower gaps the two crystals' bands overlap, so charge that passes between them may make the offsets too small.", "The comparison with measurements had no search of the whole zone, and took every spin–orbit shift from r²SCAN, so it doesn't test how the edges of GeTe are found here."]}, "run_times": ["structure search with the learned potential PET-MAD and D3 (210 atoms): 644 s on 16 vCPUs (AMD EPYC).", "r²SCAN+rVV10 potentials and edges of a bulk crystal in our DFT code, 2 runs (2 to 24 atoms): 10 to 11 s each on 16 vCPUs (AMD EPYC).", "HSE06 band edges of a bulk crystal in our DFT code (24 atoms): 12 s on 60 vCPUs (AMD EPYC).", "HSE06 band edges of a bulk crystal in our DFT code (2 atoms): 11 s on 16 vCPUs (AMD EPYC).", "r²SCAN+rVV10 relaxation of a slab in our DFT code, 5 runs (66 to 210 atoms): 86 to 1,233 s each on 16 vCPUs (AMD EPYC).", "r²SCAN+rVV10 single point of a slab in our DFT code, 5 runs (66 to 210 atoms): 37 to 387 s each on 16 vCPUs (AMD EPYC, Intel Xeon).", "HSE06 band edges of LiTa₃O₈, at listed points and over the zone, in our DFT code (24 atoms): 21 s on 16 vCPUs (AMD EPYC).", "HSE06 band edges of GeTe, at listed points and over the zone, in our DFT code (2 atoms): 11 s on 16 vCPUs (AMD EPYC).", "HSE06 band edges of GeTe over the zone, without and with spin–orbit coupling, each started from r²SCAN, in our DFT code (2 atoms): 110 s on 16 vCPUs (Intel Xeon)."]}